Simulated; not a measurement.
{"formula": "Ra2NF", "space_group": "R-3m", "property": "effective masses", "method": {"name": "r²SCAN+rVV10 without spin–orbit coupling or phonons, as the bare bands' conductivity masses, averaged over each edge's carriers at 300 K", "program": "The DFT code and BoltzTraP2 26.3.1"}, "notes": ["A carrier's mass is the harmonic mean over directions.", "The distance to the next band is the least at one k-point, among the states within 0.1 eV of the edge.", "Spin–orbit coupling on its heavy atoms can change the masses markedly.", "Coordinates of k are in the reciprocal axes of the conventional cell.", "The remaining notes are on the crystal's structure and ground state.", "Nearly all the compounds of Ra from which the hull is built are copies of like elements' compounds, so a missing competing phase is likelier than usual."], "caution": "Some of these results are doubtful; see the notes after them.", "structure": {"cell": {"a": 4.106, "c": 20.401}, "sites": [["Ra", "6c", 0, 0, 0.2567], ["N", "3a", 0, 0, 0], ["F", "3b", 0, 0, 0.5]], "relaxed_in": "r²SCAN+rVV10", "starting_structure": "a guess, made by putting other elements into another crystal's structure, with its cell estimated from like compounds, by learned potentials and a fit to DFT's volumes"}, "values": {"electron_mass_mₑ": 0.54, "electron_masses_by_direction_mₑ": {"in the ab plane": 0.54, "along c": 0.53}, "electron_density_of_states_mass_mₑ": 1.2, "effective_density_of_conduction_states_at_300_K_per_cm3": 3.4e+19, "conduction_bottom_at": "zone-boundary point k = (0, 0.5, 1)", "distance_to_the_next_conduction_band_eV": 2.39, "hole_mass_mₑ": 4.0, "hole_masses_by_direction_mₑ": {"in the ab plane": 3.0, "along c": 12}, "hole_density_of_states_mass_mₑ": 12, "effective_density_of_valence_states_at_300_K_per_cm3": 1.1e+21, "valence_top_at": "zone-boundary point k = (0, 0.5, 1)", "distance_to_the_next_valence_band_eV": 0.17}, "ground_state": {"method": "r²SCAN+rVV10", "program": "dft", "energy_above_hull_meV_per_atom": 10, "magnetic_order": "none"}, "notes_on_the_results": {"notes": ["HSE06 puts the conduction bottom at Γ, so the electrons' masses may differ from these.", "The remaining notes are on the crystal's structure and ground state.", "At its size, the gap in r²SCAN+rVV10 is typically 20 to 40% too narrow, by our tests, and can be under half the real one."], "on_the_method": {"known_error": "We have no test on bands as narrow as its holes', whose masses depend strongly on the functional, and whose real carriers often hop as small polarons, while in our tests the electrons' masses of 12 semiconductors were 8% off HSE06's."}}, "run_times": {"this_property": ["r²SCAN+rVV10 single point with band energies, 6 runs (4 atoms, 108 k-points): from 24 s (bands at 281 k-points) to 32 s (bands at 261 k-points) on 4 vCPUs (Intel Xeon), summing to 2.8 min.", "BoltzTraP2, band interpolation and Boltzmann transport (4 atoms, 4 bands, 686 irreducible k-points): 35 s on 4 vCPUs (AMD EPYC).", "Together these used 14 vCPU-minutes."]}}